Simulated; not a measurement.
{"series": "Ordered monolayers: R–SH → RS* + ½ H₂; bare Ni(111); 5.50 molecules per nm²", "what_changes": "the tail", "about": "These values are gathered from the members' own records, and the series may have further members that aren't given here. A pair of members is compared in the methods that have both. The methods disagree on it if two put it in opposite orders, each by more than any stated margin, and it's otherwise too close to tell if one is within that margin. Signs are counted likewise. A percentage is null where the mean size is within the margin. Agreement between methods doesn't show that they're right.", "quantities": [{"quantity": "the energy of the equation, per molecule, in eV", "methods_and_checks": ["Plane-wave PAW DFT in VASP 6.6.1, at 0 K with no vibrations. rev-vdW-DF2 relaxed the structures, and r²SCAN+rVV10, optB88-vdW and BEEF-vdW are single points on those. These calculations missed our marks against measured monolayers, as their changes of work function are off by 69 to 87%, mostly too negative, and their energies are unchecked. A second, harder search of 55 random layers found a packing over 0.1 eV lower for 3 of them, by up to 0.3 eV (16%). It moved their changes of work function, which depend strongly on the packing, by about 0.14 eV (12%) on average, and by up to 1.6 eV."], "members": [{"member": "R = ethyl", "rev-vdW-DF2": -1.75, "r²SCAN+rVV10": -1.9, "optB88-vdW": -1.76, "BEEF-vdW": -1.27}, {"member": "R = butyl", "rev-vdW-DF2": -1.92, "r²SCAN+rVV10": -2.07, "optB88-vdW": -1.99, "BEEF-vdW": -1.39}, {"member": "R = octyl", "rev-vdW-DF2": -2.28, "r²SCAN+rVV10": -2.43, "optB88-vdW": -2.5, "BEEF-vdW": -1.67}, {"member": "R = 11-aminoundecyl", "rev-vdW-DF2": -2.65, "r²SCAN+rVV10": -2.81, "optB88-vdW": -3.01, "BEEF-vdW": -1.93}, {"member": "R = 11-hydroxyundecyl", "rev-vdW-DF2": -2.61, "r²SCAN+rVV10": -2.78, "optB88-vdW": -2.97, "BEEF-vdW": -1.9}, {"member": "R = undec-10-enyl", "rev-vdW-DF2": -2.5, "r²SCAN+rVV10": -2.67, "optB88-vdW": -2.83, "BEEF-vdW": -1.84}, {"member": "R = undecyl", "rev-vdW-DF2": -2.51, "r²SCAN+rVV10": -2.66, "optB88-vdW": -2.85, "BEEF-vdW": -1.86}, {"member": "R = dodecyl", "note": "The layer's relaxation hadn't ended, at a largest force of 0.09 eV/Å.", "rev-vdW-DF2": -2.62, "r²SCAN+rVV10": -2.78, "optB88-vdW": -3.0, "BEEF-vdW": -1.9}, {"member": "R = octadecyl", "rev-vdW-DF2": -3.11, "r²SCAN+rVV10": -3.26, "optB88-vdW": -3.69, "BEEF-vdW": -2.27}], "agreement": {"margin": 0.1, "all methods": {"on_each_member's_sign": {"agree": 9, "disagree": 0}, "on_each_pair's_order": {"agree": 26, "disagree": 0, "too_close_to_tell": 10}}, "r²SCAN+rVV10 against rev-vdW-DF2": {"on_each_member's_sign": {"agree": 9, "disagree": 0}, "on_each_pair's_order": {"agree": 31, "disagree": 0, "too_close_to_tell": 5}, "mean_difference": -0.157, "mean_absolute_difference_as_percent_of_the_mean_size": 6.4, "mean_absolute_difference_in_changes_between_members_as_percent_of_their_mean_size": 2.0}, "optB88-vdW against rev-vdW-DF2": {"on_each_member's_sign": {"agree": 9, "disagree": 0}, "on_each_pair's_order": {"agree": 31, "disagree": 0, "too_close_to_tell": 5}, "mean_difference": -0.294, "mean_absolute_difference_as_percent_of_the_mean_size": 12.1, "mean_absolute_difference_in_changes_between_members_as_percent_of_their_mean_size": 41.8}, "BEEF-vdW against rev-vdW-DF2": {"on_each_member's_sign": {"agree": 9, "disagree": 0}, "on_each_pair's_order": {"agree": 26, "disagree": 0, "too_close_to_tell": 10}, "mean_difference": 0.658, "mean_absolute_difference_as_percent_of_the_mean_size": 27.0, "mean_absolute_difference_in_changes_between_members_as_percent_of_their_mean_size": 27.2}}}, {"quantity": "the change of work function, in eV", "methods_and_checks": ["Plane-wave PAW DFT in VASP 6.6.1, at 0 K with no vibrations. rev-vdW-DF2 relaxed the structures, and r²SCAN+rVV10, optB88-vdW and BEEF-vdW are single points on those. These calculations missed our marks against measured monolayers, as their changes of work function are off by 69 to 87%, mostly too negative, and their energies are unchecked. A second, harder search of 55 random layers found a packing over 0.1 eV lower for 3 of them, by up to 0.3 eV (16%). It moved their changes of work function, which depend strongly on the packing, by about 0.14 eV (12%) on average, and by up to 1.6 eV."], "members": [{"member": "R = ethyl", "rev-vdW-DF2": -1.73, "r²SCAN+rVV10": -1.55, "optB88-vdW": -1.67, "BEEF-vdW": -1.51}, {"member": "R = butyl", "rev-vdW-DF2": -1.79, "r²SCAN+rVV10": -1.62, "optB88-vdW": -1.73, "BEEF-vdW": -1.59}, {"member": "R = octyl", "rev-vdW-DF2": -1.84, "r²SCAN+rVV10": -1.66, "optB88-vdW": -1.77, "BEEF-vdW": -1.63}, {"member": "R = 11-aminoundecyl", "rev-vdW-DF2": -1.68, "r²SCAN+rVV10": -1.51, "optB88-vdW": -1.61, "BEEF-vdW": -1.47}, {"member": "R = 11-hydroxyundecyl", "rev-vdW-DF2": -2.03, "r²SCAN+rVV10": -1.87, "optB88-vdW": -1.96, "BEEF-vdW": -1.79}, {"member": "R = undec-10-enyl", "rev-vdW-DF2": -1.46, "r²SCAN+rVV10": -1.28, "optB88-vdW": -1.42, "BEEF-vdW": -1.25}, {"member": "R = undecyl", "rev-vdW-DF2": -1.9, "r²SCAN+rVV10": -1.73, "optB88-vdW": -1.84, "BEEF-vdW": -1.7}, {"member": "R = dodecyl", "note": "The layer's relaxation hadn't ended, at a largest force of 0.09 eV/Å.", "rev-vdW-DF2": -1.76, "r²SCAN+rVV10": -1.58, "optB88-vdW": -1.69, "BEEF-vdW": -1.55}, {"member": "R = octadecyl", "rev-vdW-DF2": -1.85, "r²SCAN+rVV10": -1.68, "optB88-vdW": -1.81, "BEEF-vdW": -1.65}], "agreement": {"margin": 0.3, "all methods": {"on_each_member's_sign": {"agree": 9, "disagree": 0}, "on_each_pair's_order": {"agree": 6, "disagree": 0, "too_close_to_tell": 30}}, "r²SCAN+rVV10 against rev-vdW-DF2": {"on_each_member's_sign": {"agree": 9, "disagree": 0}, "on_each_pair's_order": {"agree": 6, "disagree": 0, "too_close_to_tell": 30}, "mean_difference": 0.173, "mean_absolute_difference_as_percent_of_the_mean_size": 9.7, "mean_absolute_difference_in_changes_between_members_as_percent_of_their_mean_size": null}, "optB88-vdW against rev-vdW-DF2": {"on_each_member's_sign": {"agree": 9, "disagree": 0}, "on_each_pair's_order": {"agree": 6, "disagree": 0, "too_close_to_tell": 30}, "mean_difference": 0.06, "mean_absolute_difference_as_percent_of_the_mean_size": 3.4, "mean_absolute_difference_in_changes_between_members_as_percent_of_their_mean_size": null}, "BEEF-vdW against rev-vdW-DF2": {"on_each_member's_sign": {"agree": 9, "disagree": 0}, "on_each_pair's_order": {"agree": 6, "disagree": 0, "too_close_to_tell": 30}, "mean_difference": 0.211, "mean_absolute_difference_as_percent_of_the_mean_size": 11.8, "mean_absolute_difference_in_changes_between_members_as_percent_of_their_mean_size": null}}}]}